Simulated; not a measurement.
{"formula": "Fr2NaAsBr6", "space_group": "Fm-3m", "property": "effective masses", "method": {"name": "r²SCAN+rVV10 without spin–orbit coupling or phonons, as the bare bands' conductivity masses, averaged over each edge's carriers at 300 K", "program": "The DFT code and BoltzTraP2 26.3.1", "known_error": "In our tests against HSE06 with spin–orbit coupling, r²SCAN's mean masses were 8% off for the electrons of 12 semiconductors and 13% off for the holes of nine, which were mostly too light."}, "notes": ["The distance to the next band is the least at one k-point, among the states within 0.1 eV of the edge.", "Spin–orbit coupling on its heavy atoms can change the masses markedly.", "The remaining notes are on the crystal's structure and ground state.", "Nearly all the compounds of Fr from which the hull is built are copies of like elements' compounds, so a missing competing phase is likelier than usual.", "The gap of a halide in r²SCAN+rVV10 is typically 25 to 35% too narrow, by our tests."], "structure": {"cell": {"a": 11.053}, "sites": [["Fr", "8c", 0.25, 0.25, 0.25], ["Na", "4a", 0, 0, 0], ["As", "4b", 0.5, 0.5, 0.5], ["Br", "24e", 0.2605, 0, 0]], "relaxed_in": "r²SCAN+rVV10", "starting_structure": "a guess, made by putting other elements into another crystal's structure, with its cell estimated from like compounds, by learned potentials and a fit to DFT's volumes"}, "values": {"electron_mass_mₑ": 0.44, "electron_density_of_states_mass_mₑ": 1.1, "effective_density_of_conduction_states_at_300_K_per_cm3": 2.9e+19, "conduction_bottom_at": "L", "distance_to_the_next_conduction_band_eV": 1.05, "hole_mass_mₑ": 2.2, "hole_density_of_states_mass_mₑ": 7.1, "effective_density_of_valence_states_at_300_K_per_cm3": 4.7e+20, "valence_top_at": "W", "distance_to_the_next_valence_band_eV": 0.2}, "ground_state": {"method": "r²SCAN+rVV10", "program": "dft", "energy_above_hull_meV_per_atom": 20, "magnetic_order": "none"}, "run_times": {"this_property": ["r²SCAN+rVV10 single point with band energies, 2 runs (10 atoms, 3×3×3 k-mesh): 23 s (bands at 16 k-points) and 34 s (bands at 3 k-points) on 4 vCPUs (Intel Xeon).", "r²SCAN+rVV10 single point with band energies, 4 runs (10 atoms, 3×3×3 k-mesh): from 19 s (bands at 96 k-points) to 37 s (bands at 320 k-points) on 16 vCPUs (Intel Xeon), summing to 1.8 min.", "BoltzTraP2, band interpolation and Boltzmann transport (10 atoms, 5 bands, 263 irreducible k-points): 7 s on 4 vCPUs (AMD EPYC).", "Together these used 34 vCPU-minutes."]}}